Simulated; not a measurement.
{"material": "Fm-3m Al(100) on Immm Li₂PdO₂(011)", "family": "metals on semiconductors and insulators", "design": {"substrate": "Li2PdO2", "film": "Al", "fit": 1}, "method": "One abrupt interface between two stoichiometric slabs in vacuum, at 0 K, with the film strained to the substrate. Indices are on the axes of each space group's standard setting. Each crystal was relaxed beforehand in r²SCAN+rVV10 in VASP. The learned potential PET-MAD ranked its faces and endings, and with D3 chose the arrangement, and but for magnetic metals and some other magnets set the film's thinning and inner displacements and each slab's far face, which DFT holds as they are. r²SCAN+rVV10 in our DFT code (PAW, 480 eV, dipole correction) relaxed up to 6 Å on each side of the interface, and the same atoms of each slab alone, for up to three pairs of endings. The values are those of the pair with the highest work of separation less the cost of its two cuts, which is the potential's less what the bare slabs gain in DFT. Band edges are those of the unstrained bulk crystals in HSE06, plus any spin–orbit shift from r²SCAN in VASP, lined up by the atoms' potentials in each slab's middle, and followed to the interface along any field there.", "check_against_measurements": {"summary": "The barriers were compared with published measurements on 249 pairs, whatever face was measured and with a pair's two barriers related by its measured gap, and were 0.45 eV off for electrons and 0.53 for holes (root mean square), with the largest misses on wide gaps. Their differences between two substrates under one metal beat predicting none, though for electrons only narrowly without the gaps of over 5 eV, but those between two metals on one substrate didn't: they were 0.44 eV off against 0.38, though 70% of those measured at 0.2 eV or more had the right sign. The works were compared with those of 62 pairs, mostly from liquid drops on ceramics or glass and then raised by 28% (the median by which the solid metals' calculated surface energies exceed their liquids' measured surface tensions), and were 0.76 J/m² too high on average, most of all on nitrides, SiC and diamond, and their differences were worse than predicting none (1.04 against 0.54 J/m²). The dipole is unchecked. Where two metals' barriers were calculated to differ by 0.65 eV or more, the measured difference was typically a third of that, so a ranking of metals is the calculation's, and may not hold in real contacts. The 25 electron barriers that were calculated at 0.6 eV or less, with 1.5 eV or more for holes, were 0.5 eV too low on average. About a fifth of the library was added after this comparison: most of its magnets, ordered alloys and semimetals, every crystal of over 24 atoms, and those with Pr, Nd or a noble gas. Eleven electron barriers with those metals, seven of them Cr's, were then 0.77 eV off, or 0.43 without Cr on BN, which was 2.2 eV too low. Three more were stopped unfinished.", "properties": {"electron barrier": {"bar": "missed, with an error in a change of substrate of 0.63 eV, against a bar of 0.40 and 1.31 for predicting no change", "least_change_taken_as_resolved": "0.65 eV"}, "hole barrier": {"bar": "missed, with an error in a change of substrate of 0.80 eV, against a bar of 0.40 and 1.71 for predicting no change", "least_change_taken_as_resolved": "0.8 eV"}}, "failed": {"a barrier's change between two metals on one substrate": "an error of 0.44 eV, against a bar of 0.40 and 0.38 for predicting no change", "work of separation": "an error in a change of 1.04 J/m², against a bar of 0.45 and 0.54 for predicting no change"}}, "warnings": ["Nothing tests how far the two crystals would react in time, or whether this interface could be grown. Other faces, endings or oxygen contents can give very different values."], "caution": "Some of these results are doubtful; see the notes after them.", "substrate": {"formula": "Li2PdO2", "space_group": "Immm", "lattice_lengths_A": [2.988, 3.732, 9.159], "face": "(011)", "cells_in_the_ending": 1, "outer_planes_before_relaxing": "Li, O at 0.5 Å, Pd at 1.0 Å, O at 1.6 Å", "on_the_relaxed_bare_face": "each element's outermost atom lies at a depth of 0.0 Å for Li, 0.4 Å for O and 0.9 Å for Pd", "hse06_gap_eV": 3.25, "r2scan_rvv10_gap_without_spin_orbit_coupling_eV": 1.61, "spin_orbit_coupling_included": true, "bare_ionisation_energy_eV": 4.93, "bare_electron_affinity_eV": 1.69}, "film": {"formula": "Al", "space_group": "Fm-3m", "lattice_lengths_A": [3.978, 3.978, 3.978], "face": "(100)", "cells_in_the_ending": 1, "outer_planes_before_relaxing": "Al, Al at 2.0 Å", "note": "The lattice lengths are the unstrained crystal's, and the bare levels the strained film's.", "bare_work_function_eV": 4.4}, "fit": "11 cells of Al(100) on 6 of Li₂PdO₂(011), with [012] along [51-1], in 88.7 Å² and 276 atoms; the film is strained by +2.4% and −0.5% in the plane and −0.9% along its normal", "values": {"electron_barrier_eV": 1.2, "hole_barrier_eV": 2.04, "work_of_separation_J_per_m2": 1.09, "shortest_distance_across_A": 1.8, "interface_dipole_eV": 1.51}, "standard_errors": {}, "definitions": {"electron_barrier_eV": "The substrate's conduction edge less the Fermi level.", "hole_barrier_eV": "The Fermi level less the substrate's valence edge.", "work_of_separation_J_per_m2": "The energy to part the interface into two relaxed slabs, with the film still strained.", "shortest_distance_across_A": "The shortest distance between an atom of the substrate and one of the film.", "interface_dipole_eV": "How far joining raises the film's levels against the substrate's, from where a common vacuum level puts them."}, "search": ["the learned potential PET-MAD, with D3's dispersion, relaxed 32 placings, and has a work of separation of 0.96 J/m² for this one", "Li₂PdO₂ ends, before relaxing and in one cell of its face, in Li, O at 0.5 Å, Pd at 1.0 Å, O at 1.6 Å"], "other_endings": [], "bonding": "shortest distance across 1.80 Å (Al–O, the film's atom first); contacts within 1.17 times their covalent radii and 0.7 Å of both atoms' shortest: Al–O 3.4 per nm² at 1.80–1.83 Å, Al–Pd 3.4 per nm² at 2.35–2.48 Å, Al–Li 4.5 per nm² at 2.77–2.87 Å", "structure": {"cell_A": [[7.471, 4.945, 0.0], [-2.988, 9.89, 0.0], [0.0, 0.0, 48.0]], "symbols": "Li O Pd O Li Li O Pd O Li Li O Pd O Li Li O Pd O Li Li O Pd O Li Li O Pd O Li Li O Pd O Li Li O Pd O Li Li O Pd O Li Li O Pd O Li Li O Pd O Li Li O Pd O Li Li O Pd O Li Li O Pd O Li Li O Pd O Li Li O Pd O Li Li O Pd O Li Li O Pd O Li Li O Pd O Li Li O Pd O Li Li O Pd O Li Li O Pd O Li Li O Pd O Li Li O Pd O Li Li O Pd O Li Li O Pd O Li Li O Pd O Li Li O Pd O Li Li O Pd O Li Li O Pd O Li Li O Pd O Li Li O Pd O Li Li O Pd O Li Li O Pd O Li Li O Pd O Li Li O Pd O Li Li O Pd O Li Li O Pd O Li Li O Pd O Li Li O Pd O Li Li O Pd O Li Li O Pd O Li Al Al Al Al Al Al Al Al Al Al Al Al Al Al Al Al Al Al Al Al Al Al Al Al Al Al Al Al Al Al Al Al Al Al Al Al Al Al Al Al Al Al Al Al Al Al Al Al Al Al Al Al Al Al Al Al Al Al Al Al Al Al Al Al Al Al", "substrate_atoms": 210, "positions_from_the_learned_potential_A": [[0.01, 6.11, 6.52], [1.5, 7.2, 6.95], [0.0, 8.5, 7.44], [1.5, 9.8, 7.94], [1.5, 6.08, 8.51], [1.5, 9.45, 9.84], [1.5, 5.76, 10.37], [0.0, 7.04, 10.88], [1.49, 8.33, 11.39], [-0.0, 9.58, 11.9], [1.49, 8.03, 13.29], [-0.0, 9.29, 13.8], [0.0, 5.63, 14.32], [1.49, 6.92, 14.84], [-0.0, 8.18, 15.36], [1.49, 6.63, 16.74], [-0.0, 7.89, 17.25], [1.49, 9.17, 17.78], [1.49, 5.51, 18.3], [-0.0, 6.77, 18.81], [1.49, 5.22, 20.2], [-0.0, 6.48, 20.71], [1.49, 7.76, 21.23], [0.0, 9.05, 21.76], [-0.0, 5.36, 22.27], [0.0, 8.76, 23.65], [-0.0, 5.07, 24.17], [1.5, 6.35, 24.69], [0.0, 7.64, 25.2], [1.5, 8.89, 25.7], [0.02, 7.3, 27.01], [1.5, 8.51, 27.62], [-1.47, 4.89, 28.39], [0.05, 6.15, 29.38], [1.58, 7.39, 29.18], [1.5, 11.06, 6.52], [2.99, 12.14, 6.95], [4.49, 3.56, 7.44], [5.98, 4.85, 7.94], [2.99, 11.03, 8.51], [5.98, 4.5, 9.84], [2.99, 10.7, 10.37], [1.49, 11.99, 10.88], [2.99, 13.27, 11.39], [4.48, 4.64, 11.9], [2.99, 12.98, 13.29], [4.48, 4.35, 13.8], [1.49, 10.58, 14.32], [2.99, 11.86, 14.84], [4.48, 3.23, 15.36], [2.99, 11.57, 16.74], [1.49, 12.83, 17.25], [5.98, 4.22, 17.78], [2.99, 10.45, 18.3], [1.49, 11.71, 18.81], [2.99, 10.16, 20.2], [1.49, 11.42, 20.71], [2.99, 12.71, 21.23], [4.48, 4.1, 21.76], [1.49, 10.3, 22.27], [4.48, 3.81, 23.65], [1.49, 10.01, 24.17], [2.99, 11.29, 24.7], [1.49, 12.59, 25.17], [3.0, 13.81, 25.69], [1.5, 12.25, 26.99], [2.98, 13.49, 27.59], [0.0, 9.79, 28.14], [1.47, 11.13, 28.51], [2.81, 12.41, 29.08], [1.5, 1.16, 6.52], [2.99, 2.25, 6.95], [1.5, 3.56, 7.44], [2.99, 4.85, 7.94], [0.0, 11.03, 8.51], [2.99, 4.5, 9.84], [0.0, 10.7, 10.37], [1.49, 2.1, 10.88], [2.99, 3.38, 11.39], [1.49, 4.64, 11.9], [2.99, 3.09, 13.29], [1.49, 4.35, 13.8], [-1.49, 10.58, 14.32], [0.0, 11.86, 14.84], [1.49, 3.23, 15.36], [0.0, 11.57, 16.74], [1.49, 2.94, 17.25], [2.99, 4.22, 17.78], [0.0, 10.45, 18.3], [1.49, 1.82, 18.81], [0.0, 10.16, 20.2], [1.49, 1.53, 20.71], [2.99, 2.82, 21.23], [1.49, 4.1, 21.76], [-1.49, 10.3, 22.27], [1.49, 3.81, 23.65], [-1.49, 10.01, 24.17], [-0.0, 11.3, 24.68], [1.48, 2.71, 25.19], [2.98, 3.94, 25.67], [1.53, 2.38, 27.0], [2.96, 3.66, 27.56], [4.51, 14.74, 28.09], [1.5, 1.23, 28.48], [2.97, 2.36, 29.05], [3.0, 6.11, 6.52], [4.49, 7.2, 6.95], [2.99, 8.5, 7.44], [4.49, 9.8, 7.94], [4.49, 6.08, 8.51], [4.49, 9.45, 9.84], [4.48, 5.76, 10.37], [2.99, 7.04, 10.88], [4.48, 8.33, 11.39], [2.99, 9.58, 11.9], [4.48, 8.03, 13.29], [2.99, 9.29, 13.8], [2.99, 5.63, 14.32], [4.48, 6.92, 14.84], [2.99, 8.18, 15.36], [4.48, 6.63, 16.74], [2.99, 7.89, 17.25], [4.48, 9.17, 17.78], [4.48, 5.51, 18.3], [2.99, 6.77, 18.81], [4.48, 5.22, 20.2], [2.99, 6.48, 20.71], [4.48, 7.76, 21.23], [2.99, 9.05, 21.76], [2.99, 5.36, 22.27], [2.99, 8.76, 23.65], [2.99, 5.07, 24.17], [4.49, 6.35, 24.7], [2.99, 7.65, 25.2], [4.49, 8.89, 25.7], [2.92, 7.28, 27.01], [4.53, 8.65, 27.62], [1.49, 4.89, 28.28], [3.0, 6.2, 28.59], [4.33, 7.49, 29.06], [4.49, 11.06, 6.52], [-1.49, 7.2, 6.95], [4.49, 13.45, 7.44], [-1.49, 9.8, 7.94], [-1.49, 6.08, 8.51], [-1.49, 9.45, 9.84], [-1.49, 5.76, 10.37], [4.48, 11.99, 10.88], [-1.49, 8.33, 11.39], [4.48, 14.53, 11.9], [-1.49, 8.03, 13.29], [4.48, 14.24, 13.8], [4.48, 10.58, 14.32], [-1.49, 6.92, 14.84], [4.48, 13.12, 15.36], [-1.49, 6.63, 16.74], [4.48, 12.83, 17.25], [-1.49, 9.17, 17.78], [-1.49, 5.51, 18.3], [4.48, 11.71, 18.81], [-1.49, 5.22, 20.2], [4.48, 11.42, 20.71], [-1.49, 7.76, 21.23], [4.48, 13.99, 21.76], [4.48, 10.3, 22.27], [4.48, 13.7, 23.65], [4.48, 10.01, 24.17], [-1.5, 6.34, 24.71], [4.48, 12.58, 25.23], [-1.5, 8.87, 25.7], [4.49, 12.22, 27.1], [-1.48, 8.47, 27.61], [2.98, 9.82, 28.2], [4.45, 11.15, 29.01], [-1.39, 7.52, 29.22], [5.98, 6.11, 6.52], [0.0, 2.25, 6.95], [5.98, 8.5, 7.44], [0.0, 4.85, 7.94], [0.0, 1.14, 8.51], [0.0, 4.5, 9.84], [0.0, 0.81, 10.37], [5.98, 7.04, 10.88], [0.0, 3.38, 11.39], [5.98, 9.58, 11.9], [0.0, 3.09, 13.29], [5.98, 9.29, 13.8], [5.98, 5.63, 14.32], [0.0, 1.97, 14.84], [5.98, 8.18, 15.36], [0.0, 1.68, 16.74], [5.98, 7.89, 17.25], [0.0, 4.22, 17.78], [0.0, 0.56, 18.3], [5.98, 6.77, 18.81], [0.0, 0.27, 20.2], [5.98, 6.48, 20.71], [-0.0, 2.82, 21.23], [5.98, 9.05, 21.76], [5.98, 5.36, 22.27], [5.98, 8.76, 23.65], [5.98, 5.07, 24.17], [-0.0, 1.4, 24.7], [5.98, 7.65, 25.23], [-0.0, 3.96, 25.72], [5.99, 7.37, 27.09], [-0.02, 3.68, 27.7], [4.47, 4.88, 28.12], [5.99, 6.2, 28.7], [0.17, 2.48, 29.11], [3.83, 8.2, 41.48], [5.8, 8.43, 39.46], [3.83, 8.2, 37.46], [5.79, 8.41, 35.46], [3.8, 8.22, 33.57], [5.69, 8.45, 31.53], [1.66, 10.0, 41.48], [3.63, 10.23, 39.46], [1.65, 10.0, 37.46], [3.64, 10.25, 35.46], [1.64, 9.98, 33.56], [4.32, 10.99, 30.85], [4.24, 4.16, 41.48], [6.21, 4.38, 39.46], [4.24, 4.16, 37.46], [6.21, 4.38, 35.46], [4.26, 4.18, 33.4], [5.88, 5.66, 30.44], [2.06, 5.95, 41.48], [4.03, 6.18, 39.46], [2.06, 5.96, 37.46], [4.0, 6.17, 35.46], [1.95, 5.9, 33.46], [3.63, 6.41, 31.53], [-0.11, 7.75, 41.48], [1.86, 7.98, 39.46], [-0.11, 7.75, 37.46], [1.8, 7.94, 35.45], [-0.1, 7.7, 33.3], [2.59, 8.99, 31.26], [2.47, 1.91, 41.48], [1.45, 12.02, 39.46], [2.47, 1.91, 37.46], [1.48, 12.05, 35.47], [2.53, 1.9, 33.53], [1.54, 11.92, 31.58], [0.3, 3.71, 41.48], [2.27, 3.93, 39.46], [0.3, 3.71, 37.46], [2.28, 3.94, 35.44], [0.27, 3.7, 33.47], [2.25, 3.85, 31.48], [5.6, 10.45, 41.48], [0.09, 5.73, 39.46], [5.59, 10.45, 37.46], [0.05, 5.7, 35.45], [5.59, 10.48, 33.4], [0.02, 5.65, 31.15], [-2.28, 9.55, 41.48], [-0.31, 9.78, 39.46], [-2.28, 9.55, 37.46], [-0.29, 9.78, 35.5], [-2.22, 9.57, 33.64], [-0.19, 9.65, 31.36], [6.0, 6.4, 41.48], [0.5, 1.68, 39.46], [6.0, 6.4, 37.46], [0.5, 1.72, 35.47], [5.95, 6.38, 33.46], [0.61, 1.61, 31.7], [3.42, 12.25, 41.48], [-2.08, 7.53, 39.46], [3.42, 12.25, 37.46], [-2.03, 7.52, 35.45], [3.48, 12.29, 33.45], [4.58, 13.67, 31.28]], "relaxed_positions_A": [[0.01, 6.11, 6.52], [1.5, 7.2, 6.95], [0.0, 8.5, 7.44], [1.5, 9.8, 7.94], [1.5, 6.08, 8.51], [1.5, 9.45, 9.84], [1.5, 5.76, 10.37], [0.0, 7.04, 10.88], [1.49, 8.33, 11.39], [0.0, 9.58, 11.9], [1.49, 8.03, 13.29], [0.0, 9.29, 13.8], [0.0, 5.63, 14.32], [1.49, 6.92, 14.84], [0.0, 8.18, 15.36], [1.49, 6.63, 16.74], [0.0, 7.89, 17.25], [1.49, 9.17, 17.78], [1.49, 5.51, 18.3], [0.0, 6.77, 18.81], [1.49, 5.22, 20.2], [0.0, 6.48, 20.71], [1.49, 7.76, 21.23], [0.0, 9.05, 21.76], [0.0, 5.36, 22.27], [0.0, 8.76, 23.65], [0.0, 5.07, 24.17], [1.5, 6.35, 24.68], [0.01, 7.62, 25.22], [1.5, 8.89, 25.71], [0.09, 7.31, 27.14], [1.54, 8.59, 27.57], [-1.49, 4.4, 29.45], [0.23, 6.41, 29.24], [1.68, 7.57, 29.14], [1.5, 11.06, 6.52], [2.99, 12.14, 6.95], [4.49, 3.56, 7.44], [5.98, 4.85, 7.94], [2.99, 11.03, 8.51], [5.98, 4.5, 9.84], [2.99, 10.7, 10.37], [1.49, 11.99, 10.88], [2.99, 13.27, 11.39], [4.48, 4.64, 11.9], [2.99, 12.98, 13.29], [4.48, 4.35, 13.8], [1.49, 10.58, 14.32], [2.99, 11.86, 14.84], [4.48, 3.23, 15.36], [2.99, 11.57, 16.74], [1.49, 12.83, 17.25], [5.98, 4.22, 17.78], [2.99, 10.45, 18.3], [1.49, 11.71, 18.81], [2.99, 10.16, 20.2], [1.49, 11.42, 20.71], [2.99, 12.71, 21.23], [4.48, 4.1, 21.76], [1.49, 10.3, 22.27], [4.48, 3.81, 23.65], [1.49, 10.01, 24.17], [2.99, 11.3, 24.68], [1.49, 12.59, 25.17], [3.0, 13.83, 25.68], [1.46, 12.3, 27.01], [2.95, 13.54, 27.54], [0.01, 9.85, 28.09], [1.44, 11.21, 28.53], [2.79, 12.49, 29.06], [1.5, 1.16, 6.52], [2.99, 2.25, 6.95], [1.5, 3.56, 7.44], [2.99, 4.85, 7.94], [0.0, 11.03, 8.51], [2.99, 4.5, 9.84], [0.0, 10.7, 10.37], [1.49, 2.1, 10.88], [2.99, 3.38, 11.39], [1.49, 4.64, 11.9], [2.99, 3.09, 13.29], [1.49, 4.35, 13.8], [-1.49, 10.58, 14.32], [0.0, 11.86, 14.84], [1.49, 3.23, 15.36], [0.0, 11.57, 16.74], [1.49, 2.94, 17.25], [2.99, 4.22, 17.78], [0.0, 10.45, 18.3], [1.49, 1.82, 18.81], [0.0, 10.16, 20.2], [1.49, 1.53, 20.71], [2.99, 2.82, 21.23], [1.49, 4.1, 21.76], [-1.49, 10.3, 22.27], [1.49, 3.81, 23.65], [-1.49, 10.01, 24.17], [-0.01, 11.3, 24.67], [1.49, 2.7, 25.18], [2.96, 3.95, 25.69], [1.45, 2.47, 27.05], [2.93, 3.71, 27.57], [4.51, 14.77, 28.08], [1.5, 1.25, 28.49], [2.95, 2.4, 29.05], [3.0, 6.11, 6.52], [4.49, 7.2, 6.95], [2.99, 8.5, 7.44], [4.49, 9.8, 7.94], [4.49, 6.08, 8.51], [4.49, 9.45, 9.84], [4.48, 5.76, 10.37], [2.99, 7.04, 10.88], [4.48, 8.33, 11.39], [2.99, 9.58, 11.9], [4.48, 8.03, 13.29], [2.99, 9.29, 13.8], [2.99, 5.63, 14.32], [4.48, 6.92, 14.84], [2.99, 8.18, 15.36], [4.48, 6.63, 16.74], [2.99, 7.89, 17.25], [4.48, 9.17, 17.78], [4.48, 5.51, 18.3], [2.99, 6.77, 18.81], [4.48, 5.22, 20.2], [2.99, 6.48, 20.71], [4.48, 7.76, 21.23], [2.99, 9.05, 21.76], [2.99, 5.36, 22.27], [2.99, 8.76, 23.65], [2.99, 5.07, 24.17], [4.49, 6.36, 24.7], [2.99, 7.64, 25.19], [4.49, 8.93, 25.77], [3.03, 7.38, 27.07], [4.45, 8.63, 27.65], [1.48, 4.98, 28.29], [3.02, 6.25, 28.63], [4.33, 7.49, 29.09], [4.49, 11.06, 6.52], [-1.49, 7.2, 6.95], [4.49, 13.45, 7.44], [-1.49, 9.8, 7.94], [-1.49, 6.08, 8.51], [-1.49, 9.45, 9.84], [-1.49, 5.76, 10.37], [4.48, 11.99, 10.88], [-1.49, 8.33, 11.39], [4.48, 14.53, 11.9], [-1.49, 8.03, 13.29], [4.48, 14.24, 13.8], [4.48, 10.58, 14.32], [-1.49, 6.92, 14.84], [4.48, 13.12, 15.36], [-1.49, 6.63, 16.74], [4.48, 12.83, 17.25], [-1.49, 9.17, 17.78], [-1.49, 5.51, 18.3], [4.48, 11.71, 18.81], [-1.49, 5.22, 20.2], [4.48, 11.42, 20.71], [-1.49, 7.76, 21.23], [4.48, 13.99, 21.76], [4.48, 10.3, 22.27], [4.48, 13.7, 23.65], [4.48, 10.01, 24.17], [-1.49, 6.35, 24.68], [4.48, 12.57, 25.21], [-1.48, 8.86, 25.72], [4.45, 12.23, 27.14], [-1.48, 8.51, 27.58], [2.99, 9.91, 28.16], [4.31, 11.33, 28.87], [-1.43, 7.41, 29.1], [5.98, 6.11, 6.52], [0.0, 2.25, 6.95], [5.98, 8.5, 7.44], [0.0, 4.85, 7.94], [0.0, 1.14, 8.51], [0.0, 4.5, 9.84], [0.0, 0.81, 10.37], [5.98, 7.04, 10.88], [0.0, 3.38, 11.39], [5.98, 9.58, 11.9], [0.0, 3.09, 13.29], [5.98, 9.29, 13.8], [5.98, 5.63, 14.32], [0.0, 1.97, 14.84], [5.98, 8.18, 15.36], [0.0, 1.68, 16.74], [5.98, 7.89, 17.25], [0.0, 4.22, 17.78], [0.0, 0.56, 18.3], [5.98, 6.77, 18.81], [0.0, 0.27, 20.2], [5.98, 6.48, 20.71], [0.0, 2.82, 21.23], [5.98, 9.05, 21.76], [5.98, 5.36, 22.27], [5.98, 8.76, 23.65], [5.98, 5.07, 24.17], [-0.0, 1.41, 24.7], [5.98, 7.64, 25.25], [-0.01, 4.0, 25.79], [5.98, 7.6, 27.21], [0.04, 3.7, 27.7], [4.45, 4.94, 28.09], [6.0, 6.19, 28.71], [0.19, 2.48, 29.1], [3.82, 8.17, 41.44], [5.79, 8.4, 39.43], [3.82, 8.17, 37.43], [5.78, 8.39, 35.47], [3.8, 8.19, 33.58], [5.77, 8.34, 31.55], [1.65, 9.97, 41.44], [3.62, 10.19, 39.43], [1.65, 9.97, 37.43], [3.66, 10.22, 35.47], [1.64, 9.96, 33.65], [4.37, 10.82, 30.6], [4.23, 4.12, 41.44], [6.2, 4.35, 39.43], [4.23, 4.12, 37.43], [6.19, 4.36, 35.48], [4.26, 4.15, 33.44], [5.91, 5.58, 30.43], [2.06, 5.92, 41.44], [4.03, 6.15, 39.43], [2.05, 5.92, 37.43], [3.98, 6.13, 35.46], [1.97, 5.89, 33.47], [3.66, 6.35, 31.54], [-0.12, 7.72, 41.44], [1.85, 7.95, 39.43], [-0.12, 7.72, 37.43], [1.8, 7.9, 35.47], [-0.12, 7.65, 33.37], [2.5, 9.04, 31.34], [2.46, 1.88, 41.44], [1.44, 11.99, 39.43], [2.46, 1.88, 37.43], [1.47, 12.02, 35.49], [2.51, 1.87, 33.56], [1.61, 11.89, 31.6], [0.29, 3.67, 41.44], [2.26, 3.9, 39.43], [0.29, 3.67, 37.43], [2.28, 3.91, 35.45], [0.28, 3.68, 33.5], [2.26, 3.84, 31.54], [5.59, 10.42, 41.44], [0.09, 5.7, 39.43], [5.59, 10.42, 37.43], [0.06, 5.68, 35.45], [5.6, 10.43, 33.42], [0.12, 5.61, 30.85], [-2.29, 9.52, 41.44], [-0.32, 9.74, 39.43], [-2.29, 9.52, 37.43], [-0.31, 9.74, 35.5], [-2.26, 9.52, 33.65], [-0.25, 9.65, 31.48], [6.0, 6.37, 41.44], [0.49, 1.65, 39.43], [5.99, 6.37, 37.43], [0.5, 1.68, 35.48], [5.96, 6.33, 33.5], [0.62, 1.56, 31.7], [3.41, 12.22, 41.44], [-2.09, 7.5, 39.43], [3.41, 12.22, 37.43], [-2.04, 7.49, 35.46], [3.46, 12.25, 33.55], [4.46, 13.51, 31.32]], "largest_force_eV_per_A": 0.039}, "notes_on_the_results": {"known_limit": "Against measurements of liquid metals on crystals with a gap, this method's works of separation did worse than predicting no change. They are those of ideal, clean faces, and can be many times the measured ones, above all on diamond, SiC and nitrides. Our DFT code often warns that a k-mesh, which is shifted off Γ, lacks the crystal's symmetry. For 107 bulk crystals with that warning, the HSE06 gaps were within 0.1 eV of VASP's. Its effect on the slabs is untested. ", "warnings": ["The joined cell has rearranged, moving an atom of Pd in Li₂PdO₂ by 1.4 Å and an atom of Al in Al by 1.6 Å, and another search could end elsewhere.", "The crystals have begun to react or mix, and the values include that. These atoms have lost at least half of their shortest bonds to their own crystal, and are bonded to the other: 1 Pd of Li₂PdO₂ (from O to Al)."]}, "run_times": ["structure search with the learned potential PET-MAD and D3 (276 atoms): 457 s on 16 vCPUs (Intel Xeon).", "r²SCAN+rVV10 potentials and edges of a bulk crystal in our DFT code (5 atoms): 11 s on 16 vCPUs (Intel Xeon).", "HSE06 band edges of a bulk crystal in our DFT code (5 atoms): 6 s on 16 vCPUs (AMD EPYC).", "r²SCAN+rVV10 relaxation of a slab in our DFT code, 3 runs (66 to 276 atoms): 28 to 752 s each on 16 vCPUs (AMD EPYC, Intel Xeon).", "r²SCAN+rVV10 single point of a slab in our DFT code (276 atoms): 230 s on 60 vCPUs (AMD EPYC).", "r²SCAN+rVV10 single point of a slab in our DFT code, 2 runs (66 to 210 atoms): 55 to 266 s each on 16 vCPUs (AMD EPYC, Intel Xeon)."]}